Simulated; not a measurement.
{"formula": "Zr4Rh12P", "space_group": "Im-3m", "property": "plasma frequency and Fermi velocity", "method": {"name": "r²SCAN", "program": "The DFT code and BoltzTraP2 26.3.1", "known_error": "In our tests on 28 metals, its plasma frequencies missed the measured ones by 13% in the median and were mostly too high, most of all in the magnets Fe and FeSn, at 1.7 and 2.6 times the measured."}, "notes": ["BoltzTraP2 interpolated the bands from 9500 irreducible k-points. The sums over the Fermi surface are at 300 K, without spin–orbit coupling. The plasma frequency is Drude's, unscreened. All electrons are taken to have one mean free path λ, which isn't calculated. Correlations that make electrons heavier are left out."], "structure": {"cell": {"a": 8.028}, "sites": [["Zr", "8c", 0.25, 0.25, 0.25], ["Rh", "12d", 0.25, 0, 0.5], ["Rh", "12e", 0.2725, 0, 0], ["P", "2a", 0, 0, 0]], "relaxed_in": "r²SCAN", "starting_structure": "a guess, made by putting other elements into another crystal's structure, and relaxing or resizing it with learned potentials"}, "values": {"plasma_frequency_eV": 4.0, "rms_fermi_velocity_1e5_m_per_s": 3.45, "resistivity_times_mean_free_path_1e-16_ohm_m2": 12.4}, "ground_state": {"method": "r²SCAN", "program": "dft", "energy_above_hull_meV_per_atom": 0, "magnetic_order": "none"}, "notes_on_the_results": {"notes": ["On their own k-mesh, these sums have 0.78 states per eV and atom at the Fermi level."]}, "run_times": {"this_property": ["r²SCAN single point with band energies (17 atoms, 6×6×6 k-mesh, bands at 20 k-points): 17 s on 4 vCPUs (Intel Xeon).", "r²SCAN single point with band energies, 33 runs (17 atoms, 6×6×6 k-mesh): from 10 s (bands at 47 k-points) to 86 s (bands at 678 k-points) on 16 vCPUs (Intel Xeon), summing to 31 min.", "BoltzTraP2, band interpolation and Boltzmann transport, 6 runs (17 atoms, 8 bands): from 3 s (20 irreducible k-points) to 29 s (1,330 irreducible k-points) on 4 vCPUs (AMD EPYC), summing to 55 s.", "BoltzTraP2, band interpolation and Boltzmann transport, 2 runs (17 atoms, 8 bands): 2.5 min (3,654 irreducible k-points) and 16 min (9,500 irreducible k-points) on 32 vCPUs (AMD EPYC).", "Together these used 18 vCPU-hours."]}}